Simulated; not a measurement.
{"formula": "Sr5In5Sn", "space_group": "P-6m2", "property": "plasma frequency and Fermi velocity", "method": {"name": "r²SCAN", "program": "The DFT code and BoltzTraP2 26.3.1", "known_error": "In our tests on 28 metals, its plasma frequencies missed the measured ones by 13% in the median and were mostly too high, most of all in the magnets Fe and FeSn, at 1.7 and 2.6 times the measured."}, "notes": ["BoltzTraP2 interpolated the bands from 135 irreducible k-points. The sums over the Fermi surface are at 300 K, without spin–orbit coupling. The plasma frequency is Drude's, unscreened. All electrons are taken to have one mean free path λ, which isn't calculated. Correlations that make electrons heavier are left out."], "structure": {"cell": {"a": 6.077, "c": 11.267}, "sites": [["Sr", "1a", 0, 0, 0], ["Sr", "2h", "1/3", "2/3", 0.3213], ["Sr", "2i", "2/3", "1/3", 0.1889], ["In", "2g", 0, 0, 0.2883], ["In", "3k", 0.8276, 0.1724, 0.5], ["Sn", "1c", "1/3", "2/3", 0]], "relaxed_in": "r²SCAN", "starting_structure": "a guess, made by putting other elements into a structure that a learned potential had relaxed, and scaling its cell"}, "values": {"plasma_frequency_eV": 2.28, "rms_fermi_velocity_1e5_m_per_s": 3.79, "resistivity_times_mean_free_path_1e-16_ohm_m2": 38.9, "lowest_plasma_frequency_eV": 1.98, "highest_plasma_frequency_eV": 2.42, "resistivity_times_mean_free_path_along_best_axis_1e-16_ohm_m2": 35.0, "resistivity_times_mean_free_path_along_worst_axis_1e-16_ohm_m2": 50.4}, "ground_state": {"method": "r²SCAN", "program": "dft", "energy_above_hull_meV_per_atom": 87, "magnetic_order": "none"}, "notes_on_the_results": {"notes": ["The plasma frequency is 2.42 eV in the ab plane and 1.98 along c, with a root mean square of 2.28. On their own k-mesh, these sums have 0.45 states per eV and atom at the Fermi level.", "The resistivity times λ is 35.0 × 10⁻¹⁶ Ω m² in the ab plane and 50.4 along c, with a harmonic mean of 38.9."]}, "run_times": {"this_property": ["r²SCAN single point with band energies (11 atoms, 196 k-points, bands at 30 k-points): 32 s on 4 vCPUs (AMD EPYC).", "r²SCAN single point with band energies, 4 runs (11 atoms, 196 k-points): from 16 s (bands at 135 k-points) to 52 s (bands at 320 k-points) on 16 vCPUs (AMD EPYC), summing to 2.0 min.", "BoltzTraP2, band interpolation and Boltzmann transport, 3 runs (11 atoms, 6 bands): from 3 s (30 irreducible k-points) to 3 s (135 irreducible k-points) on 4 vCPUs (AMD EPYC), summing to 9 s.", "Together these used 35 vCPU-minutes."]}}